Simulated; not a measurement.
{"formula": "Ra3ThTe7", "space_group": "Imm2", "property": "Bader charges", "method": {"name": "r²SCAN+rVV10, with Bader's analysis of the density", "program": "our DFT code", "known_error": "In our tests on over 100 crystals, our DFT code's and VASP's mean charges of an element differed by 0.01 e in the median, and by about 0.3 e at most, in perchlorates, where our DFT code's match a calculation with all the electrons."}, "notes": ["Sites are numbered by element in the order of the structure's list, and are given only where an element's atoms differ by 0.05 e or more.", "A Bader charge is not an oxidation state: in a salt it's usually smaller, and in an alloy it also counts how the atoms share the space.", "Our own script averages the atoms' charges, and gives any maximum of the density on a bond between two like atoms of a non-metal or metalloid to those atoms.", "The values leave out spin–orbit coupling.", "The remaining notes are on the crystal's structure and ground state.", "Nearly all the compounds of Ra from which the hull is built are copies of like elements' compounds, so a missing competing phase is likelier than usual.", "Without spin–orbit coupling, a narrow gap in r²SCAN+rVV10 of a compound of Sb, Te, Hg or Tl can be too wide as well as too narrow."], "values": {"mean_charges_e": {"Ra": 1.44, "Th": 2.04, "Te": -0.91}, "charges_of_unlike_sites_e": {"Te1": -1.2, "Te2": -0.65, "Te3": -1.25, "Te4": -0.67}, "mean_basin_volumes_Å3": {"Ra": 33.1, "Th": 23.3, "Te": 45.4}}, "structure": {"cell": {"a": 6.333, "b": 13.528, "c": 10.336}, "sites": [["Ra", "2a", 0, 0, 0], ["Ra", "4d", 0, 0.2603, 0.2911], ["Th", "2b", 0, 0.5, 0.906], ["Te", "2a", 0, 0, 0.3509], ["Te", "4c", 0.2802, 0, 0.6905], ["Te", "4d", 0, 0.2668, 0.9473], ["Te", "4d", 0, 0.3977, 0.6186]], "relaxed_in": "r²SCAN+rVV10", "starting_structure": "a guess, made by putting other elements into another crystal's structure, with its cell estimated from like compounds, by learned potentials and a fit to DFT's volumes"}, "ground_state": {"method": "r²SCAN+rVV10", "program": "our DFT code", "energy_above_hull_meV_per_atom": 15, "magnetic_order": "none"}, "run_times": {"this_property": ["Our DFT code, r²SCAN+rVV10 single point with Bader charges (11 atoms, 96 k-points): 2.3 min on 4 vCPUs (Intel Xeon)."]}}